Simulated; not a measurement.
{"formula": "K2La4Cu4S9", "space_group": "C2/m", "property": "effective masses", "method": {"name": "r²SCAN without spin–orbit coupling or phonons, as the bare bands' conductivity masses, averaged over each edge's carriers at 300 K", "program": "The DFT code and BoltzTraP2 26.3.1", "known_error": "In our tests against HSE06 with spin–orbit coupling, r²SCAN's mean masses were 8% off for the electrons of 12 semiconductors and 13% off for the holes of nine, which were mostly too light."}, "notes": ["A carrier's mass is the harmonic mean over directions.", "The distance to the next band is the least at one k-point, among the states within 0.1 eV of the edge.", "Values are capped at 50 mₑ. A heavier mass is only rough, and the interpolation's noise can make it far too light.", "Coordinates of k are in the reciprocal axes of the conventional cell.", "The remaining notes are on the crystal's structure and ground state.", "r²SCAN puts Cu's and Ag's filled d levels too high, so such a compound's gap is typically 0.6 to 1.1 eV too narrow, and can close."], "values": {"electron_mass_mₑ": 0.86, "electron_masses_by_direction_mₑ": {"along b": 0.42, "along a": 0.9, "normal to the ab plane": "over 50"}, "electron_density_of_states_mass_mₑ": 1.4, "effective_density_of_conduction_states_at_300_K_per_cm3": 3.9e+19, "conduction_bottom_at": "zone-boundary point k = (1, 0, 0)", "distance_to_the_next_conduction_band_eV": 0.54, "hole_mass_mₑ": 1.2, "hole_masses_by_direction_mₑ": {"along b": 0.58, "at 3° from a": 1.4, "at 3° from the normal to the ab plane": 12}, "hole_density_of_states_mass_mₑ": 1.6, "effective_density_of_valence_states_at_300_K_per_cm3": 5.1e+19, "valence_top_at": "Γ", "distance_to_the_next_valence_band_eV": 0.0}, "structure": {"cell": {"a": 13.988, "b": 4.087, "c": 16.809, "beta": 108.37}, "sites": [["K", "4i", 0.0219, 0, 0.7796], ["La", "4i", 0.2172, 0, 0.607], ["La", "4i", 0.3435, 0, 0.9432], ["Cu", "4i", 0.2525, 0, 0.2231], ["Cu", "4i", 0.438, 0, 0.5917], ["S", "2a", 0, 0, 0], ["S", "4i", 0.1385, 0, 0.4227], ["S", "4i", 0.3056, 0, 0.1047], ["S", "4i", 0.3394, 0, 0.7758], ["S", "4i", 0.3933, 0, 0.3472]], "relaxed_in": "r²SCAN", "starting_structure": "a guess, made by putting other elements into another crystal's structure, and relaxing or resizing it with learned potentials"}, "ground_state": {"method": "r²SCAN", "program": "dft", "energy_above_hull_meV_per_atom": 26, "magnetic_order": "none"}, "notes_on_the_results": {"notes": ["Electrons, whose edge lies at the zone-boundary point k = (1, 0, 0): 0.42 mₑ along b, 0.90 along a and 1700 normal to the ab plane, with a harmonic mean of 0.86. Their density-of-states mass, with all bands and valleys, is 1.35 mₑ. At the edge's own wavevector, the next band lies 0.69 eV higher. Among the states within 0.1 eV of the edge, that vertical distance falls to about 0.54 eV."]}, "run_times": {"this_property": ["r²SCAN single point with band energies, 5 runs (19 atoms, 36 k-points): from 21 s (bands at 39 k-points) to 93 s (bands at 320 k-points) on 16 vCPUs (Intel Xeon), summing to 4.3 min.", "BoltzTraP2, band interpolation and Boltzmann transport (19 atoms, 8 bands, 387 irreducible k-points): 5 s on 4 vCPUs (AMD EPYC).", "Together these used 69 vCPU-minutes."]}}